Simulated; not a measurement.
{"formula": "Ca8Si11", "space_group": "Imm2", "property": "Bader charges", "method": {"name": "r²SCAN, with Bader's analysis of the density", "program": "our DFT code", "known_error": "In our tests on over 100 crystals, our DFT code's and VASP's mean charges of an element differed by 0.01 e in the median, and by about 0.3 e at most, in perchlorates, where our DFT code's match a calculation with all the electrons."}, "notes": ["Sites are numbered by element in the order of the structure's list, and are given only where an element's atoms differ by 0.05 e or more.", "A Bader charge is not an oxidation state: in a salt it's usually smaller, and in an alloy it also counts how the atoms share the space.", "Our own script averages the atoms' charges, and gives any maximum of the density on a bond between two like atoms of a non-metal or metalloid to those atoms.", "Electrons between the atoms, as in an electride, count as an atom's unless the density has a maximum there."], "structure": {"cell": {"a": 4.434, "b": 7.831, "c": 24.488}, "sites": [["Ca", "2a", 0, 0, 0], ["Ca", "2a", 0, 0, 0.2706], ["Ca", "2b", 0, 0.5, 0.0021], ["Ca", "2b", 0, 0.5, 0.2737], ["Ca", "4d", 0, 0.249, 0.1426], ["Ca", "4d", 0, 0.2495, 0.8693], ["Si", "2a", 0, 0, 0.3984], ["Si", "2a", 0, 0, 0.5904], ["Si", "2a", 0, 0, 0.687], ["Si", "2b", 0, 0.5, 0.4024], ["Si", "2b", 0, 0.5, 0.6819], ["Si", "4d", 0, 0.2455, 0.4569], ["Si", "4d", 0, 0.2524, 0.7423], ["Si", "4d", 0, 0.277, 0.5533]], "relaxed_in": "r²SCAN", "starting_structure": "a guess, made by putting other elements into another crystal's structure, and relaxing or resizing it with learned potentials"}, "values": {"mean_charges_e": {"Ca": 1.34, "Si": -0.98}, "charges_of_unlike_sites_e": {"Si1": -1.17, "Si2": -0.86, "Si3": -0.94, "Si4": -1.17, "Si5": -0.92, "Si6": -0.92, "Si7": -1.24, "Si8": -0.69}, "mean_basin_volumes_Å3": {"Ca": 14.6, "Si": 28.0}}, "ground_state": {"method": "r²SCAN", "program": "our DFT code", "energy_above_hull_meV_per_atom": 33, "magnetic_order": "none"}, "run_times": {"this_property": ["Our DFT code, r²SCAN single point with Bader charges (19 atoms, 240 k-points): 25 s on 16 vCPUs (AMD EPYC)."]}}